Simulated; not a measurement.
{"series": "Adsorption of the compounds MCl4 on AlN(0001), with NH₂ on three in four of the top Al atoms and NH₃ on the rest", "what_changes": "the central atom M", "about": "These values are gathered from the members' own records, and the series may have further members that aren't given here. A pair of members is compared in the methods that have both. The methods disagree on it if two put it in opposite orders, each by more than any stated margin, and it's otherwise too close to tell if one is within that margin. Signs are counted likewise. A percentage is null where the mean size is within the margin. Agreement between methods doesn't show that they're right.", "quantities": [{"quantity": "adsorption energy, in eV", "methods_and_checks": ["Plane-wave PAW DFT, with one adsorbate in a periodic slab's cell. A learned potential proposed the poses, r²SCAN+rVV10 relaxed the best, and the other functionals took its lowest structure, which they relaxed again on metals and left as it was elsewhere, so another form may be lower in them. Each value is for the lowest structure found in which the adsorbate stays whole, counted from the clean slab and the free adsorbate, and is negative for binding. A member that reacted in every start, or in effect in its lowest structure, is missing. Reactions weren't searched for and no barrier was calculated, so a member with no remark on a lower product may be only metastable too. Members can also differ in their cell, as each one's coverage shows, and unlike surfaces in their slab's thickness and in how fully they're ended."], "members": [{"member": "SiCl4", "note": "1.0 per nm²; no bond to the surface; the search also met a lower product of a reaction, at -1.38 eV in r²SCAN+rVV10; its class is unchecked against measurements", "r²SCAN+rVV10": -0.4, "rev-vdW-DF2": -0.35, "RPBE-D3": -0.39, "HSE06-D3": -0.47, "ωB97M-V": -0.44}, {"member": "TiCl4", "note": "1.0 per nm²; Ti bonded to the surface's N at 2.13 Å, hydrogen-bonded; its class is unchecked against measurements", "r²SCAN+rVV10": -0.65, "rev-vdW-DF2": -0.39, "RPBE-D3": -0.61, "HSE06-D3": -0.92, "ωB97M-V": -0.73}, {"member": "ZrCl4", "note": "1.0 per nm²; Zr bonded to the surface's N at 2.27 Å, hydrogen-bonded; its class is unchecked against measurements", "r²SCAN+rVV10": -1.73, "rev-vdW-DF2": -1.38, "RPBE-D3": -1.52, "HSE06-D3": -2.01, "ωB97M-V": -1.93}, {"member": "HfCl4", "note": "1.0 per nm²; Hf bonded to the surface's N at 2.29 Å, hydrogen-bonded; its class is unchecked against measurements", "r²SCAN+rVV10": -1.65, "rev-vdW-DF2": -1.3, "RPBE-D3": -1.36, "HSE06-D3": -1.94, "ωB97M-V": -1.86}], "agreement": {"margin": 0.05, "all methods": {"on_each_member's_sign": {"agree": 4, "disagree": 0}, "on_each_pair's_order": {"agree": 5, "disagree": 0, "too_close_to_tell": 1}}, "rev-vdW-DF2 against r²SCAN+rVV10": {"on_each_member's_sign": {"agree": 4, "disagree": 0}, "on_each_pair's_order": {"agree": 5, "disagree": 0, "too_close_to_tell": 1}, "mean_difference": 0.253, "mean_absolute_difference_as_percent_of_the_mean_size": 22.8, "mean_absolute_difference_in_changes_between_members_as_percent_of_their_mean_size": 19.8}, "RPBE-D3 against r²SCAN+rVV10": {"on_each_member's_sign": {"agree": 4, "disagree": 0}, "on_each_pair's_order": {"agree": 6, "disagree": 0}, "mean_difference": 0.137, "mean_absolute_difference_as_percent_of_the_mean_size": 12.4, "mean_absolute_difference_in_changes_between_members_as_percent_of_their_mean_size": 20.2}, "HSE06-D3 against r²SCAN+rVV10": {"on_each_member's_sign": {"agree": 4, "disagree": 0}, "on_each_pair's_order": {"agree": 6, "disagree": 0}, "mean_difference": -0.227, "mean_absolute_difference_as_percent_of_the_mean_size": 20.5, "mean_absolute_difference_in_changes_between_members_as_percent_of_their_mean_size": 13.4}, "ωB97M-V against r²SCAN+rVV10": {"on_each_member's_sign": {"agree": 4, "disagree": 0}, "on_each_pair's_order": {"agree": 6, "disagree": 0}, "mean_difference": -0.133, "mean_absolute_difference_as_percent_of_the_mean_size": 12.0, "mean_absolute_difference_in_changes_between_members_as_percent_of_their_mean_size": 12.6}}}]}